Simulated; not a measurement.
{"material": "P4/nmm BaZrN₂(001) on Pa-3 PtAs₂(100)", "family": "junctions of semiconductors and insulators", "design": {"substrate": "PtAs2", "film": "BaZrN2", "fit": 1}, "method": "One abrupt interface between two stoichiometric slabs in vacuum, at 0 K, with the film strained to the substrate. Indices are on the axes of each space group's standard setting. Each crystal was relaxed beforehand in r²SCAN+rVV10 in VASP. The learned potential PET-MAD ranked its faces and endings, and with D3 chose the arrangement, and but for magnetic metals and some other magnets set the film's thinning and inner displacements and each slab's far face, which DFT holds as they are. r²SCAN+rVV10 in our DFT code (PAW, 480 eV, dipole correction) relaxed up to 6 Å on each side of the interface, and the same atoms of each slab alone, for up to three pairs of endings. The values are those of the pair with the highest work of separation less the cost of its two cuts, which is the potential's less what the bare slabs gain in DFT. Band edges are those of the unstrained bulk crystals in HSE06, plus any spin–orbit shift, lined up by the atoms' potentials in each slab's middle, and followed to the interface along any field there. The spin–orbit shifts of PtAs₂ and BaZrN₂ are from r²SCAN in VASP.", "check_against_measurements": {"summary": "The valence offsets were compared with published measurements on 103 pairs, whatever face was measured, and the conduction offsets on 40, many of them derived from measured gaps. They were 0.91 and 0.93 eV off (root mean square). Half of the valence offsets were within 0.38 eV, but 19 missed by over 1 eV, and the worst by 3.9 eV. Sorted afterwards, those with a face that is said to be made neutral by a partly filled plane, or with a warning of a field, did no better than predicting no change, and those with a gap of over 6 eV were about 1.2 eV off. The work and the dipole are unchecked. About a fifth of the library was added after this comparison: most of its magnets, ordered alloys and semimetals, every crystal of over 24 atoms, and those with Pr, Nd or a noble gas.", "properties": {"valence offset": {"bar": "missed, with a mean error in a change of 0.92 eV, against a bar of 0.35 and 1.76 for predicting no change", "least_change_taken_as_resolved": "0.95 eV"}, "conduction offset": {"bar": "missed, with a mean error in a change of 0.70 eV, against a bar of 0.35 and 1.42 for predicting no change", "least_change_taken_as_resolved": "0.95 eV"}}}, "warnings": ["Nothing tests how far the two crystals would react in time, or whether this interface could be grown. Other faces, endings or oxygen contents can give very different values."], "caution": "Some of these results are doubtful; see the notes after them.", "substrate": {"formula": "PtAs2", "space_group": "Pa-3", "lattice_lengths_A": [5.996, 5.996, 5.996], "face": "(100)", "cells_in_the_ending": 1, "outer_planes_before_relaxing": "As₂, Pt₂ at 0.7 Å, As₂ at 1.4 Å, As₂ at 3.0 Å", "on_the_relaxed_bare_face": "each element's outermost atom lies at a depth of 0.0 Å for As and 0.8 Å for Pt", "hse06_gap_eV": 0.64, "r2scan_rvv10_gap_without_spin_orbit_coupling_eV": 0.44, "spin_orbit_coupling_included": true, "bare_ionisation_energy_eV": 5.56, "bare_electron_affinity_eV": 4.92}, "film": {"formula": "BaZrN2", "space_group": "P4/nmm", "lattice_lengths_A": [4.163, 4.163, 8.362], "face": "(001)", "cells_in_the_ending": 1, "outer_planes_before_relaxing": "BaN, Zr at 2.2 Å, N₂ at 2.9 Å", "on_the_relaxed_bare_face": "each element's outermost atom lies at a depth of 0.0 Å for Ba, 0.2 Å for N and 2.2 Å for Zr", "note": "The lattice lengths are the unstrained crystal's, and the bare levels the strained film's.", "hse06_gap_eV": 1.98, "r2scan_rvv10_gap_without_spin_orbit_coupling_eV": 1.43, "spin_orbit_coupling_included": true, "bare_ionisation_energy_eV": 2.93, "bare_electron_affinity_eV": 0.95}, "fit": "2 cells of BaZrN₂(001) on 1 of PtAs₂(100), with [1-10] along [010], in 35.9 Å² and 96 atoms; the film is strained by +1.8% and +1.8% in the plane and −1.6% along its normal", "values": {"valence_offset_eV": -1.12, "conduction_offset_eV": 0.22, "work_of_separation_J_per_m2": 1.02, "shortest_distance_across_A": 1.93, "interface_dipole_eV": -3.75, "alignment": "straddling (type I), with the lower conduction edge in PtAs₂ and the higher valence edge in PtAs₂"}, "standard_errors": {}, "definitions": {"valence_offset_eV": "The film's valence edge less the substrate's.", "conduction_offset_eV": "The film's conduction edge less the substrate's.", "work_of_separation_J_per_m2": "The energy to part the interface into two relaxed slabs, with the film still strained.", "shortest_distance_across_A": "The shortest distance between an atom of the substrate and one of the film.", "interface_dipole_eV": "How far joining raises the film's levels against the substrate's, from where a common vacuum level puts them."}, "search": ["the learned potential PET-MAD, with D3's dispersion, relaxed 32 placings, and has a work of separation of 1.27 J/m² for this one", "PtAs₂ ends, before relaxing and in one cell of its face, in As₂, Pt₂ at 0.7 Å, As₂ at 1.4 Å, As₂ at 3.0 Å", "BaZrN₂ ends, before relaxing and in one cell of its face, in BaN, Zr at 2.2 Å, N₂ at 2.9 Å"], "other_endings": [], "bonding": "shortest distance across 1.93 Å (N–As, the film's atom first); contacts within 1.17 times their covalent radii and 0.7 Å of both atoms' shortest: N–As 2.8 per nm² at 1.93 Å, Ba–As 8.3 per nm² at 3.04–3.64 Å, Ba–Pt 5.6 per nm² at 3.14–3.31 Å", "structure": {"cell_A": [[5.996, 0.0, 0.0], [0.0, 5.996, 0.0], [0.0, 0.0, 60.48]], "symbols": "As As Pt Pt As As As As Pt Pt As As As As Pt Pt As As As As Pt Pt As As As As Pt Pt As As As As Pt Pt As As As As Pt Pt As As As As Pt Pt As As Ba N Zr N N Zr N Ba Ba N Zr N N Zr N Ba Ba N Zr N N Zr N Ba Ba N Zr N N Zr N Ba Ba N Zr N N Zr N Ba Ba N Zr N N Zr N Ba", "substrate_atoms": 48, "positions_from_the_learned_potential_A": [[3.76, 3.82, 6.86], [5.23, 0.82, 6.86], [5.93, 3.02, 7.64], [3.06, 0.02, 7.64], [2.29, 2.33, 8.1], [0.7, 5.33, 8.1], [3.7, 5.29, 9.86], [5.29, 2.29, 9.85], [0.01, 5.99, 10.51], [2.99, 2.99, 10.5], [2.29, 0.71, 11.2], [0.71, 3.7, 11.19], [3.7, 3.7, 12.8], [5.3, 0.7, 12.8], [0.0, 3.0, 13.5], [3.0, 0.0, 13.5], [2.3, 2.3, 14.2], [0.7, 5.3, 14.2], [3.7, 5.3, 15.8], [5.3, 2.3, 15.8], [0.0, 0.0, 16.5], [3.0, 3.0, 16.5], [2.3, 0.7, 17.2], [0.7, 3.7, 17.2], [3.7, 3.7, 18.8], [5.3, 0.7, 18.8], [0.0, 3.0, 19.5], [3.0, 0.0, 19.5], [2.3, 2.3, 20.2], [0.7, 5.3, 20.2], [3.7, 5.3, 21.8], [5.3, 2.3, 21.8], [0.0, 0.0, 22.5], [3.0, 3.0, 22.5], [2.3, 0.7, 23.19], [0.7, 3.7, 23.19], [3.68, 3.7, 24.81], [5.28, 0.69, 24.79], [5.98, 2.99, 25.45], [3.0, 0.0, 25.53], [2.28, 2.3, 26.16], [0.7, 5.29, 26.14], [3.72, 5.36, 28.01], [5.26, 2.34, 27.79], [0.06, 0.08, 28.41], [2.99, 3.07, 28.42], [2.19, 0.99, 29.44], [0.69, 3.8, 29.02], [2.23, 1.19, 53.62], [5.23, 1.17, 53.32], [5.23, 1.18, 51.36], [0.73, 2.68, 50.65], [0.73, 5.68, 50.65], [2.23, 1.18, 49.95], [2.23, 1.18, 47.98], [5.22, 1.19, 47.82], [2.23, 1.19, 45.28], [5.23, 1.18, 45.13], [5.22, 1.18, 43.14], [0.73, 2.68, 42.44], [0.73, 5.68, 42.44], [2.23, 1.18, 41.73], [2.23, 1.18, 39.75], [5.22, 1.19, 39.59], [2.23, 1.19, 37.05], [5.23, 1.18, 36.9], [5.22, 1.19, 34.91], [0.76, 2.65, 34.19], [0.76, 5.71, 34.24], [2.22, 1.17, 33.47], [2.25, 1.08, 31.38], [5.19, 1.39, 31.14], [5.23, 4.18, 53.62], [2.23, 4.17, 53.32], [2.23, 4.18, 51.36], [3.73, 5.68, 50.65], [3.73, 2.68, 50.65], [5.22, 4.18, 49.95], [5.22, 4.18, 47.98], [2.23, 4.18, 47.82], [5.22, 4.18, 45.28], [2.23, 4.18, 45.13], [2.23, 4.18, 43.14], [3.72, 5.68, 42.44], [3.73, 2.68, 42.44], [5.22, 4.18, 41.73], [5.22, 4.18, 39.75], [2.23, 4.18, 39.59], [5.22, 4.18, 37.05], [2.23, 4.18, 36.9], [2.23, 4.18, 34.92], [3.69, 5.7, 34.25], [3.69, 2.65, 34.21], [5.24, 4.19, 33.57], [5.1, 4.16, 31.7], [2.43, 4.22, 31.44]], "relaxed_positions_A": [[3.76, 3.82, 6.86], [5.23, 0.82, 6.86], [5.93, 3.02, 7.64], [3.06, 0.02, 7.64], [2.29, 2.33, 8.1], [0.7, 5.33, 8.1], [3.7, 5.29, 9.86], [5.29, 2.29, 9.85], [0.01, 5.99, 10.51], [2.99, 2.99, 10.5], [2.29, 0.71, 11.2], [0.71, 3.7, 11.19], [3.7, 3.7, 12.8], [5.3, 0.7, 12.8], [0.0, 3.0, 13.5], [3.0, 0.0, 13.5], [2.3, 2.3, 14.2], [0.7, 5.3, 14.2], [3.7, 5.3, 15.8], [5.3, 2.3, 15.8], [0.0, 0.0, 16.5], [3.0, 3.0, 16.5], [2.3, 0.7, 17.2], [0.7, 3.7, 17.2], [3.7, 3.7, 18.8], [5.3, 0.7, 18.8], [0.0, 3.0, 19.5], [3.0, 0.0, 19.5], [2.3, 2.3, 20.2], [0.7, 5.3, 20.2], [3.7, 5.3, 21.8], [5.3, 2.3, 21.8], [0.0, 0.0, 22.5], [3.0, 3.0, 22.5], [2.3, 0.7, 23.19], [0.7, 3.7, 23.19], [3.68, 3.71, 24.81], [5.29, 0.71, 24.8], [5.98, 3.0, 25.45], [2.99, 0.03, 25.53], [2.27, 2.31, 26.17], [0.71, 5.29, 26.14], [3.75, 5.43, 27.99], [5.29, 2.4, 27.8], [0.08, 0.14, 28.42], [3.03, 3.15, 28.4], [2.2, 1.07, 29.44], [0.75, 3.89, 28.97], [2.25, 1.19, 53.63], [5.24, 1.18, 53.34], [5.24, 1.19, 51.37], [0.75, 2.68, 50.67], [0.74, 5.68, 50.67], [2.24, 1.19, 49.97], [2.24, 1.19, 47.99], [5.24, 1.19, 47.84], [2.24, 1.19, 45.3], [5.24, 1.19, 45.14], [5.24, 1.19, 43.16], [0.74, 2.69, 42.45], [0.75, 5.69, 42.46], [2.24, 1.19, 41.75], [2.24, 1.19, 39.76], [5.24, 1.19, 39.61], [2.24, 1.19, 37.07], [5.24, 1.19, 36.91], [5.24, 1.19, 34.93], [0.78, 2.66, 34.22], [0.79, 5.72, 34.24], [2.24, 1.18, 33.47], [2.25, 1.12, 31.38], [5.2, 1.43, 31.15], [5.25, 4.19, 53.63], [2.24, 4.18, 53.34], [2.24, 4.19, 51.37], [3.75, 5.68, 50.67], [3.74, 2.68, 50.67], [5.24, 4.18, 49.97], [5.24, 4.19, 47.99], [2.24, 4.19, 47.84], [5.24, 4.19, 45.3], [2.25, 4.19, 45.14], [2.24, 4.19, 43.16], [3.74, 5.69, 42.45], [3.74, 2.69, 42.46], [5.24, 4.19, 41.75], [5.24, 4.19, 39.76], [2.24, 4.19, 39.61], [5.24, 4.19, 37.07], [2.25, 4.19, 36.91], [2.25, 4.19, 34.94], [3.71, 5.72, 34.24], [3.71, 2.66, 34.24], [5.25, 4.19, 33.58], [5.12, 4.12, 31.71], [2.45, 4.25, 31.47]], "largest_force_eV_per_A": 0.063}, "notes_on_the_results": {"warnings": ["Alone, the slab of PtAs₂ has states deep in its gap, as a face that isn't fully reconstructed does. Its bare levels, the dipole and the work may therefore be far from a real surface's, and so may the line-up where the crystals hardly bond.", "The joined cell has next to no gap in r²SCAN, so the offsets depend on how the states there are filled.", "The comparison with measurements had no search of the whole zone, and took every spin–orbit shift from r²SCAN, so it doesn't test how the edges of PtAs₂ are found here."]}, "run_times": ["structure search with the learned potential PET-MAD and D3 (96 atoms): 199 s on 16 vCPUs (AMD EPYC).", "r²SCAN+rVV10 potentials and edges of a bulk crystal in our DFT code, 2 runs (8 to 12 atoms): 4 to 6 s each on 16 vCPUs (AMD EPYC).", "HSE06 band edges of a bulk crystal in our DFT code, 2 runs (8 to 12 atoms): 10 to 23 s each on 16 vCPUs (AMD EPYC).", "r²SCAN+rVV10 relaxation of a slab in our DFT code, 3 runs (48 to 96 atoms): 126 to 721 s each on 16 vCPUs (AMD EPYC, Intel Xeon).", "r²SCAN+rVV10 single point of a slab in our DFT code, 3 runs (48 to 96 atoms): 44 to 223 s each on 16 vCPUs (Intel Xeon).", "HSE06 band edges of PtAs₂, at listed points and over the zone, in our DFT code (12 atoms): 17 s on 16 vCPUs (AMD EPYC).", "HSE06 band edges of BaZrN₂, at listed points and over the zone, in our DFT code (8 atoms): 10 s on 16 vCPUs (AMD EPYC)."]}